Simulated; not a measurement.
{"formula": "Mn3Si5", "space_group": "P-4n2", "property": "orbital make-up of the electronic states", "method": {"name": "r²SCAN, with Löwdin's projections of the states", "program": "our DFT code", "known_error": "In our tests on 61 crystals, our DFT code and VASP agreed within 0.05 eV on a centre and 1 point on a share nine times in ten, but another choice of orbitals often changes a share by 10 to 60% of itself, and typically moves a centre by 0.1 eV, or by 0.3 for an early metal's d and 0.7 for a metal's p."}, "notes": ["Our DFT code projects the states on free atoms' orbitals, made orthogonal by Löwdin's method, and our own script averages over energy, so counts and shares are approximate.", "A shell's centre is the mean energy of the middle 80% of its filled states, over all its element's atoms, and its marks are the means around their 10% and 90% points. Its count includes its share of the bonds, so a formally empty shell has one too.", "Energies are from the Fermi level, and states are counted down to −12 eV, or −17 for Si 3p. A shell may have gaps between its marks, so its centre is a mean and needn't be a level. Weight in a distant band can pull a mark far out, and the centre too.", "Densities of states are of both spins, and are converged to about 5%, except beside narrow peaks and in dips. Those at the Fermi level are averaged over about 0.1 eV, so beside a steep edge they take in its tail.", "The rest of the states lies in shells that aren't named, such as most elements' outer s, or in no orbital, as between the atoms. Most metals' empty p shells aren't projected on, so their neighbours' counts and shares take in part of that weight.", "The remaining notes are on the crystal's structure and ground state.", "r²SCAN can give a metal moments that are too large, or that the real one lacks, and can choose the wrong order."], "values": {"filled_shells": {"Mn 3d": {"electrons_per_atom": 6.2, "centre_eV": -1.98, "lower_mark_eV": -4.8, "upper_mark_eV": -0.5}, "Si 3p": {"electrons_per_atom": 2.7, "centre_eV": -4.61, "lower_mark_eV": -9.9, "upper_mark_eV": -1.6}}, "states_at_the_fermi_level_per_eV_per_atom": 0.38, "mean_states_per_eV_per_atom_in_ranges_from_the_fermi_level": {"−1.5 to 0 eV": 0.72, "−0.3 to 0 eV": 0.5, "0 to 0.3 eV": 0.2, "0 to 1.5 eV": 0.32}, "shares_at_the_fermi_level_percent": {"Mn 3d": 86, "Si 3p": 8, "the rest": 6}, "states_at_the_fermi_level_per_eV_per_atom_of_its_element": {"Mn 3d": 0.87, "Si 3p": 0.046}}, "structure": {"cell": {"a": 5.429, "c": 12.887}, "sites": [["Mn", "2a", 0, 0, 0], ["Mn", "2c", 0, 0.5, 0.25], ["Mn", "4e", 0, 0, 0.3232], ["Mn", "4h", 0, 0.5, 0.5862], ["Si", "4f", 0.3367, 0.1633, 0.25], ["Si", "8i", 0.1512, 0.2772, 0.4443], ["Si", "8i", 0.1581, 0.8174, 0.1542]], "relaxed_in": "r²SCAN", "starting_structure": "a guess, made by putting other elements into another crystal's structure, and relaxing or resizing it with learned potentials"}, "ground_state": {"method": "r²SCAN", "program": "our DFT code", "energy_above_hull_meV_per_atom": 54, "magnetic_order": "ferrimagnetic"}, "notes_on_the_results": {"notes": ["Within 1.5 eV of the Fermi level the density of states, per eV and atom and averaged over about 0.1 eV, is highest (0.92) at the lower end of that range. Within 1.5 eV of the Fermi level it is lowest (0.010) at +0.70 eV."]}, "run_times": {"this_property": ["Our DFT code, r²SCAN single point with density of states (32 atoms, 147 k-points, 720-point k-mesh for the density of states, spin-polarised): 4.3 min on 16 vCPUs (AMD EPYC)."]}}